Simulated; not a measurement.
{"material": "Pm-3m TiIr₃(111) on R-3m Sr₃V₂O₈(0001)", "family": "metals on semiconductors and insulators", "design": {"substrate": "Sr3V2O8", "film": "TiIr3", "fit": 1}, "method": "One abrupt interface between two stoichiometric slabs in vacuum, at 0 K, with the film strained to the substrate. Indices are on the axes of each space group's standard setting. Each crystal was relaxed beforehand in r²SCAN+rVV10 in VASP. The learned potential PET-MAD ranked its faces and endings, and with D3 chose the arrangement, and but for magnetic metals and some other magnets set the film's thinning and inner displacements and each slab's far face, which DFT holds as they are. r²SCAN+rVV10 in our DFT code (PAW, 480 eV, dipole correction) relaxed up to 6 Å on each side of the interface, and the same atoms of each slab alone, for up to three pairs of endings. The values are those of the pair with the highest work of separation less the cost of its two cuts, which is the potential's less what the bare slabs gain in DFT. Band edges are those of the unstrained bulk crystals in HSE06, plus any spin–orbit shift from r²SCAN in VASP, lined up by the atoms' potentials in each slab's middle, and followed to the interface along any field there.", "check_against_measurements": {"summary": "The barriers were compared with published measurements on 249 pairs, whatever face was measured and with a pair's two barriers related by its measured gap, and were 0.45 eV off for electrons and 0.53 for holes (root mean square), with the largest misses on wide gaps. Their differences between two substrates under one metal beat predicting none, though for electrons only narrowly without the gaps of over 5 eV, but those between two metals on one substrate didn't: they were 0.44 eV off against 0.38, though 70% of those measured at 0.2 eV or more had the right sign. The works were compared with those of 62 pairs, mostly from liquid drops on ceramics or glass and then raised by 28% (the median by which the solid metals' calculated surface energies exceed their liquids' measured surface tensions), and were 0.76 J/m² too high on average, most of all on nitrides, SiC and diamond, and their differences were worse than predicting none (1.04 against 0.54 J/m²). The dipole is unchecked. Where two metals' barriers were calculated to differ by 0.65 eV or more, the measured difference was typically a third of that, so a ranking of metals is the calculation's, and may not hold in real contacts. The 25 electron barriers that were calculated at 0.6 eV or less, with 1.5 eV or more for holes, were 0.5 eV too low on average. About a fifth of the library was added after this comparison: most of its magnets, ordered alloys and semimetals, every crystal of over 24 atoms, and those with Pr, Nd or a noble gas. Eleven electron barriers with those metals, seven of them Cr's, were then 0.77 eV off, or 0.43 without Cr on BN, which was 2.2 eV too low. Three more were stopped unfinished.", "properties": {"electron barrier": {"bar": "missed, with an error in a change of substrate of 0.63 eV, against a bar of 0.40 and 1.31 for predicting no change", "least_change_taken_as_resolved": "0.65 eV"}, "hole barrier": {"bar": "missed, with an error in a change of substrate of 0.80 eV, against a bar of 0.40 and 1.71 for predicting no change", "least_change_taken_as_resolved": "0.8 eV"}}, "failed": {"a barrier's change between two metals on one substrate": "an error of 0.44 eV, against a bar of 0.40 and 0.38 for predicting no change", "work of separation": "an error in a change of 1.04 J/m², against a bar of 0.45 and 0.54 for predicting no change"}}, "known_limit": "Against measurements of liquid metals on crystals with a gap, this method's works of separation did worse than predicting no change. They are those of ideal, clean faces, and can be many times the measured ones, above all on diamond, SiC and nitrides. Our DFT code often warns that a k-mesh, which is shifted off Γ, lacks the crystal's symmetry. For 107 bulk crystals with that warning, the HSE06 gaps were within 0.1 eV of VASP's. Its effect on the slabs is untested.", "warnings": ["Nothing tests how far the two crystals would react in time, or whether this interface could be grown. Other faces, endings or oxygen contents can give very different values."], "substrate": {"formula": "Sr3V2O8", "space_group": "R-3m", "lattice_lengths_A": [5.579, 5.579, 20.135], "face": "(0001)", "cells_in_the_ending": 1, "outer_planes_before_relaxing": "Sr, O₃ at 0.6 Å, V at 1.2 Å, SrO at 2.5 Å", "on_the_relaxed_bare_face": "each element's outermost atom lies at a depth of 0.0 Å for Sr, 0.2 Å for O and 1.0 Å for V", "hse06_gap_eV": 5.23, "r2scan_rvv10_gap_without_spin_orbit_coupling_eV": 4.06, "spin_orbit_coupling_included": true, "bare_ionisation_energy_eV": 5.38, "bare_electron_affinity_eV": 0.15}, "film": {"formula": "TiIr3", "space_group": "Pm-3m", "lattice_lengths_A": [3.841, 3.841, 3.841], "face": "(111)", "cells_in_the_ending": 1, "outer_planes_before_relaxing": "TiIr₃, TiIr₃ at 2.2 Å", "on_the_relaxed_bare_face": "each element's outermost atom lies at a depth of 0.0 Å for Ir and 0.0 Å for Ti", "note": "The lattice lengths are the unstrained crystal's, and the bare levels the strained film's.", "bare_work_function_eV": 4.99}, "fit": "1 cell of TiIr₃(111) on 1 of Sr₃V₂O₈(0001), with [1-10] along [1-210], in 27.0 Å² and 63 atoms; the film is strained by +2.7% and +2.7% in the plane and −1.0% along its normal", "values": {"electron_barrier_eV": 1.11, "hole_barrier_eV": 4.12, "work_of_separation_J_per_m2": 1.19, "shortest_distance_across_A": 2.01, "interface_dipole_eV": 3.73}, "standard_errors": {}, "definitions": {"electron_barrier_eV": "The substrate's conduction edge less the Fermi level.", "hole_barrier_eV": "The Fermi level less the substrate's valence edge.", "work_of_separation_J_per_m2": "The energy to part the interface into two relaxed slabs, with the film still strained.", "shortest_distance_across_A": "The shortest distance between an atom of the substrate and one of the film.", "interface_dipole_eV": "How far joining raises the film's levels against the substrate's, from where a common vacuum level puts them."}, "search": ["the learned potential PET-MAD, with D3's dispersion, relaxed 32 placings, and has a work of separation of 1.39 J/m² for this one", "Sr₃V₂O₈ ends, before relaxing and in one cell of its face, in Sr, O₃ at 0.6 Å, V at 1.2 Å, SrO at 2.5 Å", "TiIr₃ ends, before relaxing and in one cell of its face, in TiIr₃, TiIr₃ at 2.2 Å"], "other_endings": [], "bonding": "shortest distance across 2.01 Å (Ti–O, the film's atom first); contacts within 1.17 times their covalent radii and 0.7 Å of both atoms' shortest: Ti–O 3.7 per nm² at 2.01 Å, Ir–Sr 7.4 per nm² at 2.81–3.50 Å", "structure": {"cell_A": [[5.579, 0.0, 0.0], [-2.789, 4.831, 0.0], [0.0, 0.0, 44.8]], "symbols": "Sr O O O V O Sr O V O O O Sr Sr O O O V O Sr O V O O O Sr Sr O O O V O Sr O V O O O Sr Ti Ir Ir Ir Ti Ir Ir Ir Ti Ir Ir Ir Ti Ir Ir Ir Ti Ir Ir Ir Ti Ir Ir Ir", "substrate_atoms": 39, "positions_from_the_learned_potential_A": [[5.48, 0.01, 6.57], [4.23, 2.18, 6.99], [1.51, 2.73, 7.19], [2.42, 0.12, 6.81], [2.74, 1.61, 7.58], [-2.6, 4.67, 8.84], [-0.16, 3.41, 8.98], [2.88, 1.29, 9.25], [5.57, 0.0, 10.52], [1.4, 3.99, 11.06], [-1.42, 4.08, 11.19], [-0.07, 1.63, 11.02], [2.79, 1.61, 11.66], [0.0, 3.22, 13.08], [1.4, 0.81, 13.68], [4.18, 0.81, 13.68], [2.79, 3.22, 13.68], [2.79, 4.83, 14.27], [-0.0, 3.22, 15.49], [2.79, 1.61, 15.73], [2.79, 4.83, 15.96], [-0.0, 3.22, 17.19], [4.18, 2.42, 17.78], [1.4, 2.42, 17.78], [2.79, 0.0, 17.78], [2.79, 4.83, 18.37], [2.79, 1.61, 19.79], [1.32, 4.22, 20.44], [-1.5, 3.92, 20.5], [0.12, 1.68, 20.23], [0.01, 3.23, 20.93], [2.58, 1.12, 22.51], [-0.01, 0.32, 22.39], [0.11, 2.86, 22.58], [2.85, 1.76, 24.08], [1.6, 1.26, 25.22], [4.29, 1.09, 24.65], [3.02, 3.44, 24.1], [-0.1, 3.43, 24.82], [-1.08, 2.9, 38.15], [0.28, 0.47, 38.23], [3.13, 0.47, 38.23], [1.7, 2.93, 38.23], [1.7, 4.51, 36.16], [3.1, 2.1, 36.1], [0.31, 2.1, 36.1], [-1.08, 4.51, 36.1], [1.71, 1.29, 33.9], [0.31, 3.71, 33.9], [3.1, 3.71, 33.9], [4.49, 1.29, 33.9], [-1.11, 2.89, 31.72], [0.31, 0.49, 31.73], [3.09, 0.48, 31.7], [1.7, 2.9, 31.7], [1.77, 4.56, 29.53], [3.09, 2.07, 29.49], [0.31, 2.06, 29.52], [-1.1, 4.52, 29.54], [1.66, 1.28, 27.22], [0.43, 3.77, 27.51], [3.09, 3.73, 27.39], [4.5, 1.3, 27.34]], "relaxed_positions_A": [[5.48, 0.01, 6.57], [4.23, 2.18, 6.99], [1.51, 2.73, 7.19], [2.42, 0.12, 6.81], [2.74, 1.61, 7.58], [-2.6, 4.67, 8.84], [-0.16, 3.41, 8.98], [2.88, 1.29, 9.25], [5.57, 0.0, 10.52], [1.4, 3.99, 11.06], [-1.42, 4.08, 11.19], [-0.07, 1.63, 11.02], [2.79, 1.61, 11.66], [0.0, 3.22, 13.08], [1.4, 0.81, 13.68], [4.18, 0.81, 13.68], [2.79, 3.22, 13.68], [2.79, 4.83, 14.27], [0.0, 3.22, 15.49], [2.79, 1.61, 15.73], [2.79, 4.83, 15.96], [0.0, 3.22, 17.19], [4.18, 2.42, 17.78], [1.4, 2.42, 17.78], [2.79, 0.0, 17.78], [2.79, 4.83, 18.37], [2.79, 1.61, 19.79], [1.3, 4.25, 20.38], [-1.52, 3.87, 20.44], [0.15, 1.69, 20.21], [0.01, 3.24, 20.89], [2.48, 1.15, 22.39], [-0.01, 0.29, 22.35], [0.12, 2.92, 22.54], [2.83, 1.73, 23.97], [1.65, 1.22, 25.2], [4.3, 1.05, 24.42], [3.04, 3.4, 24.03], [-0.12, 3.38, 24.85], [-1.06, 2.89, 38.21], [0.3, 0.46, 38.29], [3.15, 0.46, 38.3], [1.72, 2.92, 38.3], [1.71, 4.5, 36.22], [3.12, 2.09, 36.16], [0.33, 2.09, 36.16], [-1.07, 4.5, 36.16], [1.72, 1.28, 33.96], [0.33, 3.7, 33.96], [3.12, 3.7, 33.96], [4.51, 1.28, 33.96], [-1.07, 2.89, 31.78], [0.34, 0.48, 31.79], [3.11, 0.47, 31.77], [1.72, 2.88, 31.77], [1.77, 4.52, 29.65], [3.11, 2.08, 29.56], [0.34, 2.06, 29.58], [-1.08, 4.54, 29.57], [1.72, 1.28, 27.21], [0.45, 3.76, 27.57], [3.11, 3.71, 27.47], [4.52, 1.24, 27.46]], "largest_force_eV_per_A": 0.032}, "run_times": ["structure search with the learned potential PET-MAD and D3 (63 atoms): 224 s on 16 vCPUs (AMD EPYC).", "r²SCAN+rVV10 potentials and edges of a bulk crystal in our DFT code (13 atoms): 11 s on 16 vCPUs (AMD EPYC).", "HSE06 band edges of a bulk crystal in our DFT code (13 atoms): 22 s on 16 vCPUs (AMD EPYC).", "r²SCAN+rVV10 relaxation of a slab in our DFT code, 3 runs (24 to 63 atoms): 39 to 120 s each on 16 vCPUs (AMD EPYC).", "r²SCAN+rVV10 single point of a slab in our DFT code, 3 runs (24 to 63 atoms): 29 to 126 s each on 16 vCPUs (AMD EPYC)."]}